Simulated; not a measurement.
{"formula": "Sr4Ge3Si", "space_group": "Pmm2", "property": "orbital make-up of the electronic states", "method": {"name": "r²SCAN, with Löwdin's projections of the states", "program": "our DFT code", "known_error": "In our tests on 61 crystals, our DFT code and VASP agreed within 0.05 eV on a centre and 1 point on a share nine times in ten, but another choice of orbitals often changes a share by 10 to 60% of itself, and typically moves a centre by 0.1 eV, or by 0.3 for an early metal's d and 0.7 for a metal's p."}, "notes": ["Our DFT code projects the states on free atoms' orbitals, made orthogonal by Löwdin's method, and our own script averages over energy, so counts and shares are approximate.", "A shell's centre is the mean energy of the middle 80% of its filled states, over all its element's atoms, and its marks are the means around their 10% and 90% points. Its count includes its share of the bonds, so a formally empty shell has one too.", "Energies are from the Fermi level, and states are counted down to −17 eV. A shell may have gaps between its marks, so its centre is a mean and needn't be a level. Weight in a distant band can pull a mark far out, and the centre too.", "Densities of states are of both spins, and are converged to about 5%, except beside narrow peaks and in dips. Those at the Fermi level are averaged over about 0.1 eV, so beside a steep edge they take in its tail.", "The rest of the states lies in shells that aren't named, such as most elements' outer s, or in no orbital, as between the atoms. Most metals' empty p shells aren't projected on, so their neighbours' counts and shares take in part of that weight.", "The empty d shell of Sr is projected on for the shares, and not for the counts.", "The d shell of Sr is wide enough to take in part of the neighbours' states, so its weight at the Fermi level can be too high."], "structure": {"cell": {"a": 4.157, "b": 4.832, "c": 11.355}, "sites": [["Sr", "1a", 0, 0, 0], ["Sr", "1b", 0, 0.5, 0.5001], ["Sr", "1c", 0.5, 0, 0.7276], ["Sr", "1d", 0.5, 0.5, 0.2253], ["Ge", "1a", 0, 0, 0.2932], ["Ge", "1b", 0, 0.5, 0.7962], ["Ge", "1c", 0.5, 0, 0.4339], ["Si", "1d", 0.5, 0.5, 0.9298]], "relaxed_in": "r²SCAN", "starting_structure": "a guess, made by putting other elements into another crystal's structure, and relaxing or resizing it with learned potentials"}, "values": {"filled_shells": {"Ge 4s": {"electrons_per_atom": 1.6, "centre_eV": -8.54, "lower_mark_eV": -10.4, "upper_mark_eV": -5.2}, "Ge 4p": {"electrons_per_atom": 3.6, "centre_eV": -2.42, "lower_mark_eV": -5.5, "upper_mark_eV": -1.0}, "Si 3p": {"electrons_per_atom": 3.5, "centre_eV": -2.4, "lower_mark_eV": -5.6, "upper_mark_eV": -1.0}}, "states_at_the_fermi_level_per_eV_per_atom": 0.26, "mean_states_per_eV_per_atom_in_ranges_from_the_fermi_level": {"−1.5 to 0 eV": 0.33, "−0.3 to 0 eV": 0.23, "0 to 0.3 eV": 0.39, "0 to 1.5 eV": 0.58}, "shares_at_the_fermi_level_percent": {"Sr 4d": 57, "Ge 4p": 22, "Si 3p": 6, "Ge 4s": 4, "the rest": 11}, "states_at_the_fermi_level_per_eV_per_atom_of_its_element": {"Sr 4d": 0.3, "Ge 4s": 0.028, "Ge 4p": 0.15, "Si 3p": 0.13}}, "ground_state": {"method": "r²SCAN", "program": "our DFT code", "energy_above_hull_meV_per_atom": 4, "magnetic_order": "none"}, "notes_on_the_results": {"notes": ["Within 1.5 eV of the Fermi level the density of states, per eV and atom and averaged over about 0.1 eV, is highest (0.78) at +0.45 eV. Within 1.5 eV of the Fermi level it is lowest (0.18) at −0.50 eV."]}, "run_times": {"this_property": ["Our DFT code, r²SCAN single point with density of states, 2 runs (8 atoms, 216 k-points, 1,344-point k-mesh for the density of states): 36 to 39 s each on 16 vCPUs (AMD EPYC).", "Of these, the runs added for the analysis of the shells (methods run: r²SCAN) used 10 vCPU-minutes.", "Of these, the runs added for the analysis of the Fermi level (methods run: r²SCAN) used 9.6 vCPU-minutes.", "A calculation may also rest on runs that weren't added for it."]}}